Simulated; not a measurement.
{"series": "Single impacts of Xe on Si(100)-(2×1), with one Cl on each dimer atom, along the normal, aimed at a point 0.1 Å from the highest Si atom", "what_changes": "the impact's energy", "about": "These values are gathered from the members' own records, and the series may have further members that aren't given here. A pair of members is compared in the methods that have both. The methods disagree on it if two put it in opposite orders, each by more than any stated margin, and it's otherwise too close to tell if one is within that margin. Signs are counted likewise. A percentage is null where the mean size is within the margin. Agreement between methods doesn't show that they're right.", "quantities": [{"quantity": "the share of its energy that the projectile takes away, in %", "methods_and_checks": ["Each value is from one trajectory of a neutral atom into a slab at rest, by Born–Oppenheimer dynamics in VASP in the functional that is named. It hasn't been checked against measurements. The periodic cells are small, which can change what leaves and the damage. Such cells were tested against much larger ones with Ar, on a learned potential. Where either cell lost an atom off its top, both lost as many in about 70%. The counts of broken bonds differed by 28% of their mean. Bonds are judged by distance."], "members": [{"member": "25 eV", "note": "In r²SCAN: The Xe is reflected, and keeps 2.83 eV (11.3% of its energy). Nothing else leaves within 654 fs. Once relaxed, atoms of the slab that have moved by over 1 Å: 1 Cl (it began 1.9 Å above the host's top). The furthest move is 8.87 Å. Bonds between its remaining atoms that are broken: 1 Si–Cl and 1 Si–Si. New ones: 2 Si–Cl (2.12 to 2.15 Å).", "r²SCAN": 11.3}, {"member": "50 eV", "note": "In r²SCAN: The Xe is reflected, and keeps 1.45 eV (2.9% of its energy). Nothing else leaves within 828 fs. Once relaxed, atoms of the slab that have moved by over 1 Å: 7 Si and 1 Cl (the deepest began 5.3 Å beneath the host's top), of which 2 took a like atom's place. The furthest move is 9.16 Å. Bonds between its remaining atoms that are broken: 9 Si–Si and 1 Si–Cl. New ones: 8 Si–Si and 2 Si–Cl (2.11 to 2.52 Å). Its own record lists a doubt.", "r²SCAN": 2.9}]}, {"quantity": "the projectile's greatest depth beneath the host's highest atom, in Å", "methods_and_checks": ["Each value is from one trajectory of a neutral atom into a slab at rest, by Born–Oppenheimer dynamics in VASP in the functional that is named. It hasn't been checked against measurements."], "members": [{"member": "25 eV", "r²SCAN": -0.1}, {"member": "50 eV", "note": "Its own record lists a doubt.", "r²SCAN": 1.76}]}, {"quantity": "the greatest kinetic energy of any of the slab's atoms, in eV", "methods_and_checks": ["Each value is from one trajectory of a neutral atom into a slab at rest, by Born–Oppenheimer dynamics in VASP in the functional that is named. It hasn't been checked against measurements."], "members": [{"member": "25 eV", "r²SCAN": 11.66}, {"member": "50 eV", "note": "Its own record lists a doubt.", "r²SCAN": 23.48}]}, {"quantity": "the potential energy at the step with the greatest force on the projectile, in eV", "methods_and_checks": ["Single points in VASP on structures from one r²SCAN trajectory for each member, counted from the slab at rest and the projectile far away. All the methods share those structures, and what an impact leaves is partly chance, so their agreement doesn't make a jump between members a trend. No such energy has been checked against a measurement."], "members": [{"member": "25 eV", "r²SCAN": 6.43, "r²SCAN+rVV10": 6.25, "PBEsol": 5.86, "RPBE": 6.67}, {"member": "50 eV", "note": "Its own record lists a doubt.", "r²SCAN": 11.4, "r²SCAN+rVV10": 11.2, "PBEsol": 10.53, "RPBE": 11.53, "HSE06": 11.47}], "agreement": {"margin": 0.2, "all methods": {"on_each_member's_sign": {"agree": 2, "disagree": 0}, "on_each_pair's_order": {"agree": 1, "disagree": 0}}, "r²SCAN+rVV10 against r²SCAN": {"on_each_member's_sign": {"agree": 2, "disagree": 0}, "on_each_pair's_order": {"agree": 1, "disagree": 0}, "mean_difference": -0.19, "mean_absolute_difference_as_percent_of_the_mean_size": 2.1, "mean_absolute_difference_in_changes_between_members_as_percent_of_their_mean_size": 0.4}, "PBEsol against r²SCAN": {"on_each_member's_sign": {"agree": 2, "disagree": 0}, "on_each_pair's_order": {"agree": 1, "disagree": 0}, "mean_difference": -0.72, "mean_absolute_difference_as_percent_of_the_mean_size": 8.1, "mean_absolute_difference_in_changes_between_members_as_percent_of_their_mean_size": 6.0}, "RPBE against r²SCAN": {"on_each_member's_sign": {"agree": 2, "disagree": 0}, "on_each_pair's_order": {"agree": 1, "disagree": 0}, "mean_difference": 0.185, "mean_absolute_difference_as_percent_of_the_mean_size": 2.1, "mean_absolute_difference_in_changes_between_members_as_percent_of_their_mean_size": 2.2}}}, {"quantity": "the lasting energy of the relaxed slab and of all that left it, in eV", "methods_and_checks": ["Single points in VASP on structures from one r²SCAN trajectory for each member, counted from the slab at rest and the projectile far away. All the methods share those structures, and what an impact leaves is partly chance, so their agreement doesn't make a jump between members a trend. No such energy has been checked against a measurement. The periodic cells are small, which can change what leaves and the damage. Such cells were tested against much larger ones with Ar, on a learned potential. Where either cell lost an atom off its top, both lost as many in about 70%. The counts of broken bonds differed by 28% of their mean. Bonds are judged by distance."], "members": [{"member": "25 eV", "note": "One k-point couples the damage to its periodic images, so each method's value includes +0.24 eV, by which a shifted 2×2 mesh changes r²SCAN's on the same structures.", "r²SCAN": 5.14, "r²SCAN+rVV10": 5.04, "PBEsol": 4.33, "RPBE": 5.02}, {"member": "50 eV", "note": "One k-point couples the damage to its periodic images, so each method's value includes +0.64 eV, by which a shifted 2×2 mesh changes r²SCAN's on the same structures. Its own record lists a doubt.", "r²SCAN": 7.98, "r²SCAN+rVV10": 7.88, "PBEsol": 6.76, "RPBE": 7.6}], "agreement": {"margin": 0.3, "all methods": {"on_each_member's_sign": {"agree": 2, "disagree": 0}, "on_each_pair's_order": {"agree": 1, "disagree": 0}}, "r²SCAN+rVV10 against r²SCAN": {"on_each_member's_sign": {"agree": 2, "disagree": 0}, "on_each_pair's_order": {"agree": 1, "disagree": 0}, "mean_difference": -0.1, "mean_absolute_difference_as_percent_of_the_mean_size": 1.5, "mean_absolute_difference_in_changes_between_members_as_percent_of_their_mean_size": 0.0}, "PBEsol against r²SCAN": {"on_each_member's_sign": {"agree": 2, "disagree": 0}, "on_each_pair's_order": {"agree": 1, "disagree": 0}, "mean_difference": -1.02, "mean_absolute_difference_as_percent_of_the_mean_size": 15.5, "mean_absolute_difference_in_changes_between_members_as_percent_of_their_mean_size": 14.4}, "RPBE against r²SCAN": {"on_each_member's_sign": {"agree": 2, "disagree": 0}, "on_each_pair's_order": {"agree": 1, "disagree": 0}, "mean_difference": -0.25, "mean_absolute_difference_as_percent_of_the_mean_size": 3.8, "mean_absolute_difference_in_changes_between_members_as_percent_of_their_mean_size": 9.2}}}]}